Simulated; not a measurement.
{"series": "added HBr (9 for each (1×1) cell), on bare (111) faces of the class: oxide", "what_changes": "the material, and with it the slab's cell and thickness", "about": "These values are gathered from the members' own records, and the series may have further members that aren't given here. A pair of members is compared in the methods that have both. The methods disagree on it if two put it in opposite orders, each by more than any stated margin, and it's otherwise too close to tell if one is within that margin. Signs are counted likewise. A percentage is null where the mean size is within the margin. Agreement between methods doesn't show that they're right.", "quantities": [{"quantity": "the mean energy of HBr(g) → HBr(surface, split or whole), in eV", "methods_and_checks": ["r²SCAN+rVV10, on the lowest structures that a search on learned potentials and DFT's relaxations found. A mean or a change counts from the starting surface. RPBE, rev-vdW-DF2 and HSE06 are single points on the r²SCAN+rVV10 structures and lattice, and of those only rev-vdW-DF2 has dispersion. The cell keeps the untreated lattice, so a modified layer can be strained. Energies have no zero-point, thermal or spin–orbit terms, and none is a barrier. These values haven't been checked against measurements."], "members": [{"member": "bare bixbyite In₂O₃(111), at 5.1 per nm²", "note": "Back bonds broken in the cell: 10. Added atoms that lie beneath a neighbour, other than H on N, O or a halogen: 0. Atoms other than H, N, O, S and halogens that lie over 1.2 Å from the starting places that they best match: 2 In (up to 6.2 Å; 2 lifted by over 1.5 Å, and at most 3.0). Still whole: 0 of the 9 HBr. New bonds among the surface's own atoms: 5 In–O.", "r²SCAN+rVV10": -2.01, "RPBE": -1.29, "rev-vdW-DF2": -1.76, "HSE06": -1.75}, {"member": "bare bixbyite Y₂O₃(111), at 4.6 per nm²", "note": "Back bonds broken in the cell: 4. Added atoms that lie beneath a neighbour, other than H on N, O or a halogen: 0. Still whole: 0 of the 9 HBr. New bonds among the surface's own atoms: 7 Y–O.", "r²SCAN+rVV10": -2.71, "RPBE": -1.74, "rev-vdW-DF2": -2.38, "HSE06": -2.35}], "agreement": {"margin": 0.03, "all methods": {"on_each_member's_sign": {"agree": 2, "disagree": 0}, "on_each_pair's_order": {"agree": 1, "disagree": 0}}, "RPBE against r²SCAN+rVV10": {"on_each_member's_sign": {"agree": 2, "disagree": 0}, "on_each_pair's_order": {"agree": 1, "disagree": 0}, "mean_difference": 0.845, "mean_absolute_difference_as_percent_of_the_mean_size": 35.8, "mean_absolute_difference_in_changes_between_members_as_percent_of_their_mean_size": 35.7}, "rev-vdW-DF2 against r²SCAN+rVV10": {"on_each_member's_sign": {"agree": 2, "disagree": 0}, "on_each_pair's_order": {"agree": 1, "disagree": 0}, "mean_difference": 0.29, "mean_absolute_difference_as_percent_of_the_mean_size": 12.3, "mean_absolute_difference_in_changes_between_members_as_percent_of_their_mean_size": 11.4}, "HSE06 against r²SCAN+rVV10": {"on_each_member's_sign": {"agree": 2, "disagree": 0}, "on_each_pair's_order": {"agree": 1, "disagree": 0}, "mean_difference": 0.31, "mean_absolute_difference_as_percent_of_the_mean_size": 13.1, "mean_absolute_difference_in_changes_between_members_as_percent_of_their_mean_size": 14.3}}}, {"quantity": "the rise of the vacuum level over the slab's inside, in eV", "methods_and_checks": ["r²SCAN+rVV10, on the lowest structures that a search on learned potentials and DFT's relaxations found. A mean or a change counts from the starting surface. RPBE, rev-vdW-DF2 and HSE06 are single points on the r²SCAN+rVV10 structures and lattice, and of those only rev-vdW-DF2 has dispersion. The cell keeps the untreated lattice, so a modified layer can be strained. Energies have no zero-point, thermal or spin–orbit terms, and none is a barrier. These values haven't been checked against measurements. A rebuilt layer's shift of levels depends on the structure that its search ended in, which all the methods share. In 76 such layers a second search moved it by a mean 22% (0.24 eV) in r²SCAN+rVV10, and by up to 2 eV, with a change of sign. It moved 78 plain overlayers' shifts by a mean 4%, and seven of those by 0.05 to 0.5 eV."], "members": [{"member": "bare bixbyite In₂O₃(111), at 5.1 per nm²", "r²SCAN+rVV10": 0.86, "RPBE": 0.88, "rev-vdW-DF2": 0.72, "HSE06": 0.95}, {"member": "bare bixbyite Y₂O₃(111), at 4.6 per nm²", "r²SCAN+rVV10": 1.03, "RPBE": 1.05, "rev-vdW-DF2": 0.9, "HSE06": 1.04}], "agreement": {"margin": 0.03, "all methods": {"on_each_member's_sign": {"agree": 2, "disagree": 0}, "on_each_pair's_order": {"agree": 1, "disagree": 0}}, "RPBE against r²SCAN+rVV10": {"on_each_member's_sign": {"agree": 2, "disagree": 0}, "on_each_pair's_order": {"agree": 1, "disagree": 0}, "mean_difference": 0.02, "mean_absolute_difference_as_percent_of_the_mean_size": 2.1, "mean_absolute_difference_in_changes_between_members_as_percent_of_their_mean_size": 0.0}, "rev-vdW-DF2 against r²SCAN+rVV10": {"on_each_member's_sign": {"agree": 2, "disagree": 0}, "on_each_pair's_order": {"agree": 1, "disagree": 0}, "mean_difference": -0.135, "mean_absolute_difference_as_percent_of_the_mean_size": 14.3, "mean_absolute_difference_in_changes_between_members_as_percent_of_their_mean_size": 5.9}, "HSE06 against r²SCAN+rVV10": {"on_each_member's_sign": {"agree": 2, "disagree": 0}, "on_each_pair's_order": {"agree": 1, "disagree": 0}, "mean_difference": 0.05, "mean_absolute_difference_as_percent_of_the_mean_size": 5.3, "mean_absolute_difference_in_changes_between_members_as_percent_of_their_mean_size": 47.1}}}]}